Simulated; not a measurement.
{"series": "Paramagnetic defects on a site of Sn in rutile SnO₂, at the charge -1", "what_changes": "what is there (a small v is a vacancy)", "about": "These values are gathered from the members' own records, and the series may have further members that aren't given here. A pair of members is compared in the methods that have both. The methods disagree on it if two put it in opposite orders, each by more than any stated margin, and it's otherwise too close to tell if one is within that margin. Signs are counted likewise. A percentage is null where the mean size is within the margin. Agreement between methods doesn't show that they're right.", "quantities": [{"quantity": "the principal hyperfine coupling of ¹⁷O, for the shell and along the axis where it's largest in HSE06, in MHz", "methods_and_checks": ["These are calculated by DFT in VASP, in HSE06, a dielectric-dependent PBE0, r²SCAN and PBEsol, all at HSE06's static structure, with no spin–orbit coupling. Even in the hybrids, a small isotropic part can be off by tens of per cent or more for that reason, as each record's tests on radicals show. Each cell has one k-point. For the same spin density a coupling goes as 1/S. Against measured couplings, HSE06's median error in size was 7% for nuclei other than transition-metal guests' own, which passed our check, and 39% for those, which missed it: d³ and d⁵ ions were too small, and the d⁷ and d⁸ ions of Co, Ni and Cu too large."], "members": [{"member": "Ag_Sn, S = 1", "HSE06": -72.9, "DD-PBE0": -72.7, "r²SCAN": -74.8, "PBEsol": -69.4}, {"member": "Au_Sn, S = 1", "note": "another state is close", "HSE06": -80.8, "DD-PBE0": -80.7, "r²SCAN": -83.3, "PBEsol": -80.1}, {"member": "Ca_Sn, S = 1/2", "HSE06": -311.0, "DD-PBE0": -311.0, "r²SCAN": -302.0, "PBEsol": -155.0}, {"member": "Cd_Sn, S = 1/2", "HSE06": -131.0, "DD-PBE0": -130.0, "r²SCAN": -131.0, "PBEsol": -100.0}, {"member": "Co_Sn, S = 2", "HSE06": -25.0, "DD-PBE0": -25.0, "r²SCAN": -27.2, "PBEsol": -24.2}, {"member": "Cr_Sn, S = 3/2", "HSE06": 5.52, "DD-PBE0": 5.46, "r²SCAN": 3.29, "PBEsol": 2.13}, {"member": "Fe_Sn, S = 5/2", "HSE06": -18.1, "DD-PBE0": -18.2, "r²SCAN": -20.0, "PBEsol": -19.5}, {"member": "Hg_Sn, S = 1/2", "HSE06": -124.0, "DD-PBE0": -124.0, "r²SCAN": -127.0, "PBEsol": -108.0}, {"member": "Mg_Sn, S = 1/2", "HSE06": -314.0, "DD-PBE0": -314.0, "r²SCAN": -301.0, "PBEsol": -157.0}, {"member": "Mn_Sn, S = 2", "note": "In PBEsol this coupling differs between the one k-point and a mesh by 17% of the larger.", "HSE06": -16.3, "DD-PBE0": -16.4, "r²SCAN": -17.7, "PBEsol": -11.5}, {"member": "Ni_Sn, S = 3/2", "note": "another state is close; the PAW file's error in its metal's a is large", "HSE06": -33.1, "DD-PBE0": -33.0, "r²SCAN": -34.6, "PBEsol": -32.4}, {"member": "Pd_Sn, S = 1/2", "HSE06": -136.0, "DD-PBE0": -135.0, "r²SCAN": -139.0, "PBEsol": -109.0}, {"member": "V_Sn, S = 1", "HSE06": 5.32, "DD-PBE0": 5.23, "r²SCAN": 4.41, "PBEsol": 1.75}, {"member": "Zn_Sn, S = 1/2", "HSE06": -317.0, "DD-PBE0": -316.0, "r²SCAN": -314.0, "PBEsol": -161.0}, {"member": "v_Sn, S = 1/2", "note": "perhaps not the lowest state", "HSE06": -268.0, "DD-PBE0": -266.0, "r²SCAN": -288.0, "PBEsol": -206.0}], "agreement": {"margin": 1.0, "all methods": {"on_each_member's_sign": {"agree": 15, "disagree": 0}, "on_each_pair's_order": {"agree": 98, "disagree": 4, "too_close_to_tell": 3}}, "DD-PBE0 against HSE06": {"on_each_member's_sign": {"agree": 15, "disagree": 0}, "on_each_pair's_order": {"agree": 104, "disagree": 0, "too_close_to_tell": 1}, "mean_difference": 0.337, "mean_absolute_difference_as_percent_of_the_mean_size": 0.3, "mean_absolute_difference_in_changes_between_members_as_percent_of_their_mean_size": 0.4}, "r²SCAN against HSE06": {"on_each_member's_sign": {"agree": 15, "disagree": 0}, "on_each_pair's_order": {"agree": 103, "disagree": 0, "too_close_to_tell": 2}, "mean_difference": -1.04, "mean_absolute_difference_as_percent_of_the_mean_size": 3.5, "mean_absolute_difference_in_changes_between_members_as_percent_of_their_mean_size": 4.8}, "PBEsol against HSE06": {"on_each_member's_sign": {"agree": 15, "disagree": 0}, "on_each_pair's_order": {"agree": 99, "disagree": 4, "too_close_to_tell": 2}, "mean_difference": 40.5, "mean_absolute_difference_as_percent_of_the_mean_size": 33.6, "mean_absolute_difference_in_changes_between_members_as_percent_of_their_mean_size": 45.2}}}, {"quantity": "the principal hyperfine coupling of ¹¹⁹Sn, for the shell and along the axis where it's largest in HSE06, in MHz", "methods_and_checks": ["These are calculated by DFT in VASP, in HSE06, a dielectric-dependent PBE0, r²SCAN and PBEsol, all at HSE06's static structure, with no spin–orbit coupling. Even in the hybrids, a small isotropic part can be off by tens of per cent or more for that reason, as each record's tests on radicals show. Each cell has one k-point. For the same spin density a coupling goes as 1/S. Against measured couplings, HSE06's median error in size was 7% for nuclei other than transition-metal guests' own, which passed our check, and 39% for those, which missed it: d³ and d⁵ ions were too small, and the d⁷ and d⁸ ions of Co, Ni and Cu too large."], "members": [{"member": "Ag_Sn, S = 1", "HSE06": 107.0, "DD-PBE0": 105.0, "r²SCAN": 110.0, "PBEsol": 91.9}, {"member": "Au_Sn, S = 1", "note": "another state is close. In PBEsol this coupling differs between the one k-point and a mesh by 13% of the larger.", "HSE06": 84.2, "DD-PBE0": 83.0, "r²SCAN": 88.2, "PBEsol": 67.6}, {"member": "Ca_Sn, S = 1/2", "HSE06": 148.0, "DD-PBE0": 147.0, "r²SCAN": 157.0, "PBEsol": 159.0}, {"member": "Cd_Sn, S = 1/2", "HSE06": 165.0, "DD-PBE0": 164.0, "r²SCAN": 153.0, "PBEsol": 117.0}, {"member": "Co_Sn, S = 2", "HSE06": 38.3, "DD-PBE0": 38.1, "r²SCAN": 56.5, "PBEsol": 72.0}, {"member": "Cr_Sn, S = 3/2", "HSE06": -113.0, "DD-PBE0": -114.0, "r²SCAN": -159.0, "PBEsol": -254.0}, {"member": "Fe_Sn, S = 5/2", "HSE06": -13.7, "DD-PBE0": -13.9, "r²SCAN": -20.6, "PBEsol": -35.1}, {"member": "Hg_Sn, S = 1/2", "HSE06": 72.1, "DD-PBE0": 70.9, "r²SCAN": 68.5, "PBEsol": 46.5}, {"member": "Mg_Sn, S = 1/2", "HSE06": 148.0, "DD-PBE0": 148.0, "r²SCAN": 160.0, "PBEsol": 162.0}, {"member": "Mn_Sn, S = 2", "note": "In PBEsol this coupling differs between the one k-point and a mesh by 12% of the larger.", "HSE06": -50.7, "DD-PBE0": -51.0, "r²SCAN": -64.1, "PBEsol": -75.8}, {"member": "Ni_Sn, S = 3/2", "note": "another state is close; the PAW file's error in its metal's a is large", "HSE06": 56.2, "DD-PBE0": 56.0, "r²SCAN": 67.6, "PBEsol": 69.1}, {"member": "Pd_Sn, S = 1/2", "note": "In PBEsol this coupling differs between the one k-point and a mesh by 29% of the larger.", "HSE06": 97.8, "DD-PBE0": 97.2, "r²SCAN": 106.0, "PBEsol": 65.7}, {"member": "V_Sn, S = 1", "HSE06": -215.0, "DD-PBE0": -217.0, "r²SCAN": -314.0, "PBEsol": -439.0}, {"member": "Zn_Sn, S = 1/2", "HSE06": 155.0, "DD-PBE0": 154.0, "r²SCAN": 165.0, "PBEsol": 166.0}, {"member": "v_Sn, S = 1/2", "note": "perhaps not the lowest state", "HSE06": 115.0, "DD-PBE0": 115.0, "r²SCAN": 143.0, "PBEsol": 131.0}], "agreement": {"margin": 1.0, "all methods": {"on_each_member's_sign": {"agree": 15, "disagree": 0}, "on_each_pair's_order": {"agree": 92, "disagree": 12, "too_close_to_tell": 1}}, "DD-PBE0 against HSE06": {"on_each_member's_sign": {"agree": 15, "disagree": 0}, "on_each_pair's_order": {"agree": 104, "disagree": 0, "too_close_to_tell": 1}, "mean_difference": -0.793, "mean_absolute_difference_as_percent_of_the_mean_size": 0.8, "mean_absolute_difference_in_changes_between_members_as_percent_of_their_mean_size": 0.6}, "r²SCAN against HSE06": {"on_each_member's_sign": {"agree": 15, "disagree": 0}, "on_each_pair's_order": {"agree": 100, "disagree": 3, "too_close_to_tell": 2}, "mean_difference": -5.14, "mean_absolute_difference_as_percent_of_the_mean_size": 18.0, "mean_absolute_difference_in_changes_between_members_as_percent_of_their_mean_size": 25.2}, "PBEsol against HSE06": {"on_each_member's_sign": {"agree": 15, "disagree": 0}, "on_each_pair's_order": {"agree": 92, "disagree": 12, "too_close_to_tell": 1}, "mean_difference": -30.0, "mean_absolute_difference_as_percent_of_the_mean_size": 41.0, "mean_absolute_difference_in_changes_between_members_as_percent_of_their_mean_size": 54.6}}}]}